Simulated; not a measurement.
{"formula": "PdTi5S10", "space_group": "P-1", "property": "Bader charges", "method": {"name": "r²SCAN, with Bader's analysis of the density", "program": "our DFT code", "known_error": "In our tests on over 100 crystals, our DFT code's and VASP's mean charges of an element differed by 0.01 e in the median, and by about 0.3 e at most, in perchlorates, where our DFT code's match a calculation with all the electrons."}, "notes": ["A Bader charge is not an oxidation state: in a salt it's usually smaller, and in an alloy it also counts how the atoms share the space.", "Our own script averages the atoms' charges, and gives any maximum of the density on a bond between two like atoms of a non-metal or metalloid to those atoms.", "Electrons between the atoms, as in an electride, count as an atom's unless the density has a maximum there."], "structure": {"cell": {"a": 5.933, "b": 6.847, "c": 8.37, "alpha": 107.7, "beta": 110.96, "gamma": 89.67}, "sites": [["Pd", "1a", 0, 0, 0], ["Ti", "1e", 0.5, 0.5, 0], ["Ti", "2i", 0.1031, 0.693, 0.2082], ["Ti", "2i", 0.3023, 0.1008, 0.6013], ["S", "2i", 0.0151, 0.9576, 0.6941], ["S", "2i", 0.1859, 0.4436, 0.7032], ["S", "2i", 0.2172, 0.3566, 0.0961], ["S", "2i", 0.383, 0.8418, 0.1036], ["S", "2i", 0.4179, 0.7575, 0.4986]], "relaxed_in": "r²SCAN", "starting_structure": "a guess, made by putting other elements into another crystal's structure, and relaxing or resizing it with learned potentials"}, "values": {"mean_charges_e": {"Pd": 0.42, "Ti": 1.82, "S": -0.95}, "mean_basin_volumes_Å3": {"Pd": 15.8, "Ti": 8.8, "S": 24.1}}, "ground_state": {"method": "r²SCAN", "program": "our DFT code", "energy_above_hull_meV_per_atom": 2, "magnetic_order": "none"}, "run_times": {"this_property": ["Our DFT code, r²SCAN single point with Bader charges (16 atoms, 768 k-points): 71 s on 16 vCPUs (AMD EPYC)."]}}